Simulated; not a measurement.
{"series": "Adsorption of the compounds MF3 on hydroxylated monoclinic HfO₂(-111), with 2.3 terminal OH and 2.3 bridging OH per nm²", "what_changes": "the central atom M", "about": "These values are gathered from the members' own records, and the series may have further members that aren't given here. A pair of members is compared in the methods that have both. The methods disagree on it if two put it in opposite orders, each by more than any stated margin, and it's otherwise too close to tell if one is within that margin. Signs are counted likewise. A percentage is null where the mean size is within the margin. Agreement between methods doesn't show that they're right.", "quantities": [{"quantity": "adsorption energy, in eV", "methods_and_checks": ["Plane-wave PAW DFT, with one adsorbate in a periodic slab's cell. A learned potential proposed the poses, r²SCAN+rVV10 relaxed the best, and the other functionals took its lowest structure, which they relaxed again on metals and left as it was elsewhere, so another form may be lower in them. Each value is for the lowest structure found in which the adsorbate stays whole, counted from the clean slab and the free adsorbate, and is negative for binding. A member that reacted in every start, or in effect in its lowest structure, is missing. Reactions weren't searched for and no barrier was calculated, so a member with no remark on a lower product may be only metastable too. Members can also differ in their cell, as each one's coverage shows, and unlike surfaces in their slab's thickness and in how fully they're ended."], "members": [{"member": "BF3", "note": "0.8 per nm²; B bonded to the surface's O at 1.45 Å; its class is unchecked against measurements", "r²SCAN+rVV10": -2.09, "rev-vdW-DF2": -1.7, "RPBE-D3": -1.33, "HSE06-D3": -1.93, "ωB97M-V": -2.09}, {"member": "NF3", "note": "0.8 per nm²; N bonded to the surface's Hf at 2.71 Å, hydrogen-bonded; the search also met a lower product of a reaction, at -4.36 eV in r²SCAN+rVV10; its class is unchecked against measurements", "r²SCAN+rVV10": -0.5, "rev-vdW-DF2": -0.32, "RPBE-D3": -0.17, "HSE06-D3": -0.37, "ωB97M-V": -0.49}, {"member": "ClF3", "note": "0.8 per nm²; F bonded to the surface's Hf at 2.09 Å, with 1 Cl–F bond much stretched; the search also met a lower product of a reaction, at -3.25 eV in r²SCAN+rVV10; its class is unchecked against measurements; its own record has a doubt", "r²SCAN+rVV10": -2.11, "rev-vdW-DF2": -1.88, "RPBE-D3": -1.45, "HSE06-D3": -1.71, "ωB97M-V": -1.64}], "agreement": {"margin": 0.05, "all methods": {"on_each_member's_sign": {"agree": 3, "disagree": 0}, "on_each_pair's_order": {"agree": 2, "disagree": 1}}, "rev-vdW-DF2 against r²SCAN+rVV10": {"on_each_member's_sign": {"agree": 3, "disagree": 0}, "on_each_pair's_order": {"agree": 2, "disagree": 0, "too_close_to_tell": 1}, "mean_difference": 0.267, "mean_absolute_difference_as_percent_of_the_mean_size": 17.0, "mean_absolute_difference_in_changes_between_members_as_percent_of_their_mean_size": 13.0}, "RPBE-D3 against r²SCAN+rVV10": {"on_each_member's_sign": {"agree": 3, "disagree": 0}, "on_each_pair's_order": {"agree": 2, "disagree": 0, "too_close_to_tell": 1}, "mean_difference": 0.583, "mean_absolute_difference_as_percent_of_the_mean_size": 37.2, "mean_absolute_difference_in_changes_between_members_as_percent_of_their_mean_size": 26.7}, "HSE06-D3 against r²SCAN+rVV10": {"on_each_member's_sign": {"agree": 3, "disagree": 0}, "on_each_pair's_order": {"agree": 2, "disagree": 0, "too_close_to_tell": 1}, "mean_difference": 0.23, "mean_absolute_difference_as_percent_of_the_mean_size": 14.7, "mean_absolute_difference_in_changes_between_members_as_percent_of_their_mean_size": 16.8}, "ωB97M-V against r²SCAN+rVV10": {"on_each_member's_sign": {"agree": 3, "disagree": 0}, "on_each_pair's_order": {"agree": 2, "disagree": 0, "too_close_to_tell": 1}, "mean_difference": 0.16, "mean_absolute_difference_as_percent_of_the_mean_size": 10.2, "mean_absolute_difference_in_changes_between_members_as_percent_of_their_mean_size": 29.2}}}]}